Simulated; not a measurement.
{"material": "amorphous Si₁₅Se₆₉.₇S₁₅.₃", "family": "chalcogenide glasses", "design": {"Ge": 0, "As": 0, "Sb": 0, "Si": 15, "Ga": 0, "chalcogens": {"Se": 82, "S": 18}}, "nominal_atomic_percent": {"Si": 15, "Se": 69.7, "S": 15.3}, "method": "One small cell of this glass, which a learned potential quenched from the melt. r²SCAN-D3 in the DFT code relaxed the atoms without spin, in a cell whose volume the potential had set, and HSE06 was run on the result. A gap lies between a cell's highest filled and lowest empty levels at Γ. The gap without tail states leaves about four orbitals per hundred atoms out of each band. The formation energy is from the elements' crystals, with no correction. The quench is many orders of magnitude faster than any real melt's, and the glass has no hydrogen or pores, so a deposited film may be denser or lighter. This composition may crystallise or unmix when it is really melted. In tests r²SCAN-D3 lowered the potential's resting cells by 20 to 75 meV/atom, so the potential's structures are approximate.", "check_against_measurements": "None of these values has been checked against measurements.", "atoms_in_the_cell": {"S": 13, "Se": 57, "Si": 12}, "shows_crystalline_order": false, "formation_energy_ev_per_atom": -0.166, "r2scan_gap_ev": 1.618, "r2scan_gap_without_tail_states_ev": 1.919, "hse06_gap_ev": 2.271, "hse06_gap_without_tail_states_ev": 2.595, "relaxation": {"converged": true, "steps": 36, "energy_change_ev": -5.153, "largest_force_left_ev_per_angstrom": 0.067}, "structure_from_the_learned_potential": {"cubic_cell_side_angstrom": 13.799, "positions_angstrom": {"S": [[2.772, 6.54, 10.899], [7.718, 10.574, 0.16], [2.27, 1.459, 11.209], [0.102, 13.296, 1.769], [1.515, 6.854, 4.055], [2.249, 12.859, 5.375], [12.205, 8.495, 6.045], [3.707, 0.747, 2.517], [4.857, 7.647, 3.2], [1.239, 3.587, 5.033], [11.733, 3.76, 6.607], [4.553, 3.887, 12.427], [10.904, 10.245, 12.437]], "Se": [[7.729, 6.948, 5.572], [7.198, 5.131, 4.105], [4.227, 5.503, 6.148], [5.04, 0.166, 8.544], [10.083, 2.483, 11.656], [13.293, 11.198, 1.304], [4.864, 11.637, 8.767], [9.217, 10.796, 9.374], [8.597, 11.271, 3.888], [10.712, 12.279, 4.078], [8.329, 12.383, 10.89], [9.491, 7.48, 8.688], [8.455, 5.744, 7.456], [7.008, 2.463, 2.67], [4.245, 3.739, 9.049], [13.718, 10.222, 8.792], [5.462, 8.386, 9.51], [3.36, 9.265, 6.217], [5.707, 0.75, 10.763], [13.489, 6.201, 12.266], [3.847, 4.28, 2.607], [0.707, 3.651, 0.836], [8.384, 10.192, 5.962], [13.478, 12.802, 11.903], [4.773, 1.793, 5.58], [9.761, 4.59, 0.905], [6.725, 0.206, 13.659], [13.373, 5.698, 0.759], [10.062, 0.665, 4.629], [11.23, 6.178, 11.605], [8.851, 3.364, 9.844], [1.329, 12.096, 8.739], [2.37, 10.124, 2.968], [8.858, 12.014, 7.396], [3.251, 7.688, 9.045], [7.312, 0.154, 2.153], [12.965, 2.3, 13.469], [12.585, 10.566, 6.77], [5.382, 11.957, 4.494], [11.516, 6.445, 9.298], [8.923, 1.597, 8.301], [0.842, 5.814, 7.558], [8.303, 6.358, 0.406], [6.353, 6.516, 10.647], [11.045, 0.599, 8.549], [0.581, 2.076, 8.241], [9.198, 8.123, 1.669], [2.618, 0.778, 13.292], [11.81, 1.865, 3.627], [3.019, 11.444, 10.206], [10.819, 7.054, 3.007], [10.302, 13.221, 0.16], [11.82, 8.998, 3.925], [5.928, 11.796, 13.483], [11.427, 4.041, 4.422], [8.646, 2.895, 13.489], [12.376, 2.273, 9.509]], "Si": [[3.979, 13.752, 4.483], [4.981, 5.672, 4.007], [12.001, 11.833, 13.341], [3.056, 8.319, 4.152], [0.384, 0.35, 13.607], [2.007, 5.492, 5.629], [4.832, 2.358, 3.361], [4.167, 2.43, 10.91], [4.457, 5.232, 10.767], [3.302, 11.083, 4.81], [9.253, 11.552, 12.812], [0.073, 3.78, 6.811]]}}, "structure_relaxed_by_dft": {"cubic_cell_side_angstrom": 13.799, "positions_angstrom": {"S": [[2.891, 6.243, 11.73], [7.733, 10.134, 0.702], [2.267, 1.577, 10.724], [0.309, 13.002, 1.174], [1.809, 7.057, 3.652], [2.124, 13.1, 5.056], [12.999, 8.177, 5.398], [3.896, 1.096, 2.495], [5.237, 7.971, 3.31], [1.311, 3.899, 4.442], [11.812, 4.102, 6.041], [4.813, 3.328, 12.477], [10.751, 9.848, 12.479]], "Se": [[8.104, 7.386, 5.896], [7.574, 5.481, 4.617], [4.222, 5.849, 6.113], [4.637, 13.601, 8.352], [8.736, 1.984, 11.692], [13.561, 10.867, 0.77], [3.831, 11.506, 8.957], [9.56, 11.855, 9.657], [9.169, 10.903, 4.731], [10.753, 12.323, 5.58], [7.805, 11.55, 11.275], [9.252, 7.79, 9.309], [7.532, 6.744, 8.149], [7.314, 2.507, 2.936], [4.278, 4.008, 9.181], [13.118, 9.511, 8.655], [5.457, 8.453, 11.112], [3.208, 9.507, 6.062], [5.764, 0.634, 10.256], [13.1, 6.287, 11.836], [4.528, 4.63, 2.576], [1.038, 3.571, 13.756], [7.766, 10.48, 6.71], [12.826, 12.759, 11.535], [4.634, 2.089, 5.632], [10.139, 4.173, 0.568], [6.898, 13.696, 0.356], [13.522, 5.489, 0.176], [9.793, 0.65, 5.196], [11.11, 5.057, 11.072], [8.536, 3.631, 9.962], [0.115, 11.702, 8.054], [2.779, 10.375, 2.697], [8.058, 12.411, 7.946], [3.473, 7.698, 10.149], [7.701, 0.234, 2.617], [13.052, 2.13, 13.06], [11.649, 8.995, 6.956], [5.366, 12.281, 4.675], [11.1, 6.346, 9.124], [9.312, 2.282, 8.178], [0.908, 5.835, 7.214], [9.725, 6.472, 0.056], [6.493, 6.313, 11.343], [11.211, 1.273, 9.1], [0.671, 2.03, 7.403], [9.678, 7.639, 2.04], [2.512, 0.259, 12.526], [11.382, 1.442, 3.579], [1.644, 11.867, 9.791], [12.093, 7.927, 2.056], [10.205, 12.761, 0.34], [12.706, 9.482, 3.632], [5.99, 11.567, 0.411], [11.258, 3.73, 3.933], [8.148, 3.158, 13.588], [13.035, 2.736, 9.154]], "Si": [[3.96, 0.248, 4.468], [5.393, 6.024, 4.167], [11.854, 11.526, 13.213], [3.278, 8.568, 3.974], [0.298, 0.133, 13.032], [2.105, 5.7, 5.279], [5.077, 2.593, 3.442], [4.257, 2.296, 10.674], [4.574, 5.035, 11.204], [3.308, 11.337, 4.711], [9.074, 11.046, 13.1], [0.146, 3.898, 6.232]]}}, "run_times": ["a learned potential's quench at 0.5 K/ps in LAMMPS, 4 melts to a run, 4 runs (399 to 400 atoms): 7,948 to 8,104 s each on 4 vCPUs (AMD EPYC).", "a learned potential's quench of 6 small cells in LAMMPS (79 atoms): 237 s on 4 vCPUs (AMD EPYC).", "r²SCAN-D3 relaxation, 6 runs (79 to 82 atoms): 292 to 588 s each on 16 vCPUs (AMD EPYC).", "r²SCAN-D3 single point, 6 runs (79 to 82 atoms): 9 to 22 s each on 16 vCPUs (AMD EPYC, Intel Xeon).", "HSE06 single point, 6 runs (79 to 82 atoms): 22 to 46 s each on 16 vCPUs (AMD EPYC)."]}